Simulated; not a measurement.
{"formula": "Fr2PCl7", "space_group": "Fm-3m", "property": "band gap", "method": {"name": "HSE06, without phonons or spin–orbit coupling, but for the values that name the coupling", "program": "dft", "known_error": "In our tests on 150 semiconductors to which it gave 1 to 4 eV, HSE06 missed the measured gap by 0.3 eV on average, and was up to about 1 eV too narrow in ionic ones."}, "notes": ["The change that spin–orbit coupling makes to the gap is from HSE06 made self-consistent with it.", "The remaining notes are on the crystal's structure and ground state.", "Nearly all the compounds of Fr from which the hull is built are copies of like elements' compounds, so a missing competing phase is likelier than usual."], "structure": {"cell": {"a": 10.503}, "sites": [["Fr", "8c", 0.25, 0.25, 0.25], ["P", "4a", 0, 0, 0], ["Cl", "4b", 0.5, 0.5, 0.5], ["Cl", "24e", 0.2088, 0, 0]], "relaxed_in": "r²SCAN+rVV10", "starting_structure": "a guess, made by putting other elements into another crystal's structure, with its cell estimated from like compounds, by learned potentials and a fit to DFT's volumes"}, "values": {"band_gap_eV": 1.88, "gap_type": "indirect", "valence_top_at": "L", "conduction_bottom_at": "Γ", "least_direct_gap_eV": 2.33, "least_direct_gap_at": "X", "band_gap_with_spin_orbit_eV": 1.84, "least_direct_gap_with_spin_orbit_eV": 2.32}, "ground_state": {"method": "r²SCAN+rVV10", "program": "dft", "energy_above_hull_meV_per_atom": 25, "band_gap_eV": 1.28, "band_gap_with_spin_orbit_eV": 1.25, "magnetic_order": "none"}, "run_times": {"this_property": ["HSE06 single point (10 atoms, 4×4×4 k-mesh): 16 s on 16 vCPUs (Intel Xeon).", "HSE06 single point with band energies (10 atoms, 16 k-points, bands at 1 k-point): 6 s on 16 vCPUs (AMD EPYC).", "HSE06+SOC single point with band energies (10 atoms, 16 k-points, bands at 1 k-point): 87 s on 32 vCPUs (AMD EPYC).", "Together these used 52 vCPU-minutes."]}}